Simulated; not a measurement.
{"material": "F-43m SiC(100) on P4₂/ncm AuI(001)", "family": "junctions of semiconductors and insulators", "design": {"substrate": "AuI", "film": "SiC", "fit": 1}, "method": "One abrupt interface between two stoichiometric slabs in vacuum, at 0 K, with the film strained to the substrate. Indices are on the axes of each space group's standard setting. Each crystal was relaxed beforehand in r²SCAN+rVV10 in VASP. The learned potential PET-MAD ranked its faces and endings, and with D3 chose the arrangement, and but for magnetic metals and some other magnets set the film's thinning and inner displacements and each slab's far face, which DFT holds as they are. r²SCAN+rVV10 in our DFT code (PAW, 480 eV, dipole correction) relaxed up to 6 Å on each side of the interface, and the same atoms of each slab alone, for up to three pairs of endings. The values are those of the pair with the highest work of separation less the cost of its two cuts, which is the potential's less what the bare slabs gain in DFT. Band edges are those of the unstrained bulk crystals in HSE06, plus any spin–orbit shift from r²SCAN in VASP, lined up by the atoms' potentials in each slab's middle, and followed to the interface along any field there.", "check_against_measurements": {"summary": "The valence offsets were compared with published measurements on 103 pairs, whatever face was measured, and the conduction offsets on 40, many of them derived from measured gaps. They were 0.91 and 0.93 eV off (root mean square). Half of the valence offsets were within 0.38 eV, but 19 missed by over 1 eV, and the worst by 3.9 eV. Sorted afterwards, those with a face that is said to be made neutral by a partly filled plane, or with a warning of a field, did no better than predicting no change, and those with a gap of over 6 eV were about 1.2 eV off. The work and the dipole are unchecked. About a fifth of the library was added after this comparison: most of its magnets, ordered alloys and semimetals, every crystal of over 24 atoms, and those with Pr, Nd or a noble gas.", "properties": {"valence offset": {"bar": "missed, with a mean error in a change of 0.92 eV, against a bar of 0.35 and 1.76 for predicting no change", "least_change_taken_as_resolved": "0.95 eV"}, "conduction offset": {"bar": "missed, with a mean error in a change of 0.70 eV, against a bar of 0.35 and 1.42 for predicting no change", "least_change_taken_as_resolved": "0.95 eV"}}}, "known_limit": "Our DFT code often warns that a k-mesh, which is shifted off Γ, lacks the crystal's symmetry. For 107 bulk crystals with that warning, the HSE06 gaps were within 0.1 eV of VASP's. Its effect on the slabs is untested.", "warnings": ["Nothing tests how far the two crystals would react in time, or whether this interface could be grown. Other faces, endings or oxygen contents can give very different values."], "caution": "Some of these results are doubtful; see the notes after them.", "substrate": {"formula": "AuI", "space_group": "P4_2/ncm", "lattice_lengths_A": [4.278, 4.278, 13.999], "face": "(001)", "cells_in_the_ending": 1, "outer_planes_before_relaxing": "I, Au₂ at 2.1 Å", "on_the_relaxed_bare_face": "each element's outermost atom lies at a depth of 0.0 Å for I and 2.2 Å for Au", "hse06_gap_eV": 2.1, "r2scan_rvv10_gap_without_spin_orbit_coupling_eV": 1.67, "spin_orbit_coupling_included": true, "bare_ionisation_energy_eV": 5.14, "bare_electron_affinity_eV": 3.03}, "film": {"formula": "SiC", "space_group": "F-43m", "lattice_lengths_A": [4.35, 4.35, 4.35], "face": "(100)", "cells_in_the_ending": 2, "outer_planes_before_relaxing": "Si, C₂ at 1.1 Å, Si₂ at 2.2 Å", "on_the_relaxed_bare_face": "each element's outermost atom lies at a depth of 0.0 Å for Si and 1.7 Å for C", "note": "The lattice lengths are the unstrained crystal's, and the bare levels the strained film's.", "hse06_gap_eV": 2.22, "r2scan_rvv10_gap_without_spin_orbit_coupling_eV": 1.68, "spin_orbit_coupling_included": false, "bare_ionisation_energy_eV": 6.35, "bare_electron_affinity_eV": 4.13}, "fit": "2 cells of SiC(100) on 1 of AuI(001), with [001] along [100], in 18.3 Å² and 48 atoms; the film is strained by −1.7% and −1.7% in the plane and +1.2% along its normal", "values": {"valence_offset_eV": -1.42, "conduction_offset_eV": -1.3, "work_of_separation_J_per_m2": 1.39, "shortest_distance_across_A": 2.25, "interface_dipole_eV": -0.2, "alignment": "staggered (type II), with the lower conduction edge in SiC and the higher valence edge in AuI"}, "standard_errors": {}, "definitions": {"valence_offset_eV": "The film's valence edge less the substrate's.", "conduction_offset_eV": "The film's conduction edge less the substrate's.", "work_of_separation_J_per_m2": "The energy to part the interface into two relaxed slabs, with the film still strained.", "shortest_distance_across_A": "The shortest distance between an atom of the substrate and one of the film.", "interface_dipole_eV": "How far joining raises the film's levels against the substrate's, from where a common vacuum level puts them."}, "search": ["the learned potential PET-MAD, with D3's dispersion, relaxed 32 placings of 2 pairs of endings, and has a work of separation of 0.67 J/m² for this one", "AuI ends, before relaxing and in one cell of its face, in I, Au₂ at 2.1 Å", "SiC(100) is made neutral by a partly filled outer plane, and ends, before relaxing and in 2 cells of its face, in Si, C₂ at 1.1 Å, Si₂ at 2.2 Å"], "other_endings": ["in the same DFT with SiC ending in C, Si₂ at 1.1 Å, C₂ at 2.2 Å, which ranks 0.87 J/m² behind: valence offset −0.36 eV, conduction offset −0.24 eV, dipole +2.54 eV and work of separation 1.02 J/m², with a bare ionisation energy of 8.03 eV for SiC and C–I nearest across (its joined cell's furthest atom, of I, moved 0.96 Å; less sure, for states deep in a bare slab's gap)"], "bonding": "shortest distance across 2.25 Å (C–Au, the film's atom first); contacts within 1.17 times their covalent radii and 0.7 Å of both atoms' shortest: C–Au 10.9 per nm² at 2.25–2.30 Å, Si–Au 5.5 per nm² at 2.37 Å, Si–I 5.5 per nm² at 2.55 Å", "structure": {"cell_A": [[4.278, 0.0, 0.0], [0.0, 4.278, 0.0], [0.0, 0.0, 53.76]], "symbols": "I Au Au I I Au Au I I Au Au I Si C C Si Si C C Si Si C C Si Si C C Si Si C C Si Si C C Si Si C C Si Si C C Si Si C C Si", "substrate_atoms": 12, "positions_from_the_learned_potential_A": [[0.0, 2.14, 7.14], [1.07, 1.07, 9.31], [3.21, 3.21, 9.31], [2.14, 0.0, 11.47], [0.0, 2.14, 14.17], [3.21, 1.07, 16.32], [1.07, 3.21, 16.32], [2.14, 0.0, 18.47], [0.13, 2.15, 21.2], [4.01, 2.12, 24.18], [3.28, 4.27, 22.5], [1.72, 4.11, 24.81], [1.12, 1.28, 46.62], [0.5, 0.69, 44.97], [1.71, 1.9, 44.97], [1.11, 3.43, 44.01], [3.25, 1.3, 44.02], [4.26, 2.42, 42.9], [2.23, 0.17, 42.9], [1.11, 1.3, 41.82], [3.25, 3.43, 41.75], [0.05, 0.24, 40.69], [2.17, 2.35, 40.69], [1.11, 3.43, 39.59], [3.25, 1.3, 39.59], [0.04, 2.37, 38.49], [2.18, 0.23, 38.49], [1.11, 1.3, 37.39], [3.25, 3.43, 37.39], [0.04, 0.23, 36.29], [2.18, 2.37, 36.29], [1.11, 3.43, 35.19], [3.25, 1.3, 35.19], [0.04, 2.37, 34.09], [2.18, 0.23, 34.09], [1.11, 1.3, 32.99], [3.25, 3.43, 32.99], [0.04, 0.23, 31.89], [2.18, 2.36, 31.89], [1.11, 3.44, 30.81], [3.25, 1.3, 30.77], [0.07, 2.39, 29.69], [2.16, 0.2, 29.7], [1.11, 1.29, 28.58], [3.25, 3.44, 28.57], [4.16, 0.38, 27.54], [2.33, 2.2, 27.54], [3.34, 1.4, 26.3]], "relaxed_positions_A": [[0.0, 2.14, 7.14], [1.07, 1.07, 9.31], [3.21, 3.21, 9.31], [2.14, 0.0, 11.47], [0.0, 2.14, 14.17], [3.21, 1.07, 16.32], [1.07, 3.21, 16.32], [2.14, 0.0, 18.47], [-0.13, 3.12, 21.71], [4.52, 2.29, 26.22], [4.7, 5.53, 23.53], [2.06, 3.79, 24.76], [0.57, 0.41, 46.96], [-0.05, -0.18, 45.32], [1.16, 1.04, 45.31], [0.55, 2.57, 44.36], [2.69, 0.43, 44.36], [3.71, 1.55, 43.24], [1.68, -0.69, 43.24], [0.55, 0.43, 42.17], [2.69, 2.57, 42.1], [-0.5, -0.63, 41.04], [1.61, 1.49, 41.04], [0.56, 2.57, 39.94], [2.69, 0.43, 39.94], [-0.51, 1.5, 38.84], [1.62, -0.64, 38.84], [0.56, 0.43, 37.74], [2.69, 2.57, 37.74], [-0.51, -0.64, 36.64], [1.62, 1.5, 36.64], [0.56, 2.57, 35.53], [2.69, 0.43, 35.53], [-0.51, 1.5, 34.43], [1.62, -0.64, 34.43], [0.56, 0.43, 33.33], [2.69, 2.57, 33.33], [-0.52, -0.64, 32.23], [1.63, 1.5, 32.23], [0.55, 2.56, 31.13], [2.7, 0.44, 31.13], [-0.51, 1.5, 30.01], [1.62, -0.64, 30.05], [0.58, 0.41, 28.92], [2.67, 2.59, 28.92], [3.73, -0.62, 27.83], [1.64, 1.47, 27.85], [2.91, 0.67, 26.87]], "largest_force_eV_per_A": 0.039}, "notes_on_the_results": {"warnings": ["SiC's bare levels, and so the dipole, are those of its partly filled plane, and may be far from a real surface's. So may the line-up, where the crystals hardly bond.", "The joined cell has next to no gap in r²SCAN, so the offsets depend on how the states there are filled.", "The joined cell has rearranged, moving an atom of Au in AuI by 3.3 Å, and another search could end elsewhere."]}, "run_times": ["structure search with the learned potential PET-MAD and D3 (48 atoms): 219 s on 16 vCPUs (AMD EPYC).", "r²SCAN+rVV10 potentials and edges of a bulk crystal in our DFT code, 2 runs (2 to 8 atoms): 5 to 6 s each on 16 vCPUs (AMD EPYC, Intel Xeon).", "HSE06 band edges of a bulk crystal in our DFT code, 2 runs (2 to 8 atoms): 8 to 18 s each on 16 vCPUs (AMD EPYC, Intel Xeon).", "r²SCAN+rVV10 relaxation of a slab in our DFT code, 6 runs (12 to 48 atoms): 27 to 426 s each on 16 vCPUs (Intel Xeon).", "r²SCAN+rVV10 single point of a slab in our DFT code, 5 runs (12 to 48 atoms): 13 to 70 s each on 16 vCPUs (Intel Xeon)."]}